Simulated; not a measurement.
{"formula": "MnAl10", "space_group": "Fd-3m", "property": "magnetic ground state among collinear orders", "method": {"name": "r²SCAN", "program": "dft", "known_error": "On metals of V to Ni other than oxides and halides in our tests, it told rightly whether a magnet has a net moment or is an antiferromagnet in 82 of 96, made strong magnets' net moments 14% too large on average, and gave moments to 13 of 22 that have no magnetic order. Its competing phases and elements may have used one too. Put on one zero, their energies agreed within 0.13 meV per atom in nine of ten, but about one magnetic run in fifty ended in another state."}, "notes": ["The moments are spins alone, and a site's is that within a sphere whose radius is about 0.4 of its atom's shortest bond.", "A label such as Al2 counts that element's sites, in the structure's order.", "Moments that are too large can reverse the polarisation's sign, as they do in iron.", "In our tests r²SCAN made most magnetic metals' net moments too large, a few by over half. A weak moment can be several times too large, and even a large one may not be real."], "caution": "Some of these results are doubtful; see the notes after them.", "structure": {"origin_choice": 2, "cell": {"a": 14.267}, "sites": [["Mn", "16c", 0, 0, 0], ["Al", "16d", 0.5, 0.5, 0.5], ["Al", "48f", 0.2628, 0.125, 0.125], ["Al", "96g", 0.0594, 0.0594, 0.8237]], "relaxed_in": "r²SCAN", "starting_structure": "a guess, made by putting other elements into another crystal's structure, and relaxing or resizing it with learned potentials"}, "values": {"magnetic_order": "ferromagnetic", "kind_of_order_is_decided_in_this_method": true, "net_moment_μB_per_formula_unit": 1.96, "magnetisation_T": 0.13, "site_moments_μB": {"Mn": 2.25, "Al2": -0.03}, "spin_polarisation_at_fermi_level_percent": -9, "list_of_orders": [{"order": "parallel spins", "energy_meV_per_magnetic_atom": 0}, {"order": "spins opposed in 1/4 of the Mn–Mn pairs at 5.04 Å", "energy_meV_per_magnetic_atom": 61}, {"order": "spins opposed in 1/3 of the Mn–Mn pairs at 5.04 Å", "energy_meV_per_magnetic_atom": 66}, {"order": "spins opposed in 2/3 of the Mn–Mn pairs at 5.04 Å", "energy_meV_per_magnetic_atom": 132}]}, "ground_state": {"method": "r²SCAN", "program": "dft", "energy_above_hull_meV_per_atom": 59}, "notes_on_the_results": {"notes": ["By their coarse meshes of k-points, the list's energies can be several meV off.", "The polarisation is averaged over about 0.1 eV, and is negative since it favours the minority spin.", "This is the lowest state found from eight collinear starts. The list's distances and energies, per Mn, are from rougher runs with fewer k-points, on the structure relaxed from parallel spins. With the two compared states relaxed and with the full k-points, the best other state lies 51 meV per Mn higher. The list leaves out the state without moments, which lies at +307."]}}